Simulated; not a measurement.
{"formula": "NiAgAs2", "space_group": "P-3m1", "property": "orbital make-up of the electronic states", "method": {"name": "r²SCAN, with Löwdin's projections of the states", "program": "our DFT code", "known_error": "In our tests on 61 crystals, our DFT code and VASP agreed within 0.05 eV on a centre and 1 point on a share nine times in ten, but another choice of orbitals often changes a share by 10 to 60% of itself, and typically moves a centre by 0.1 eV, or by 0.3 for an early metal's d and 0.7 for a metal's p."}, "notes": ["Our DFT code projects the states on free atoms' orbitals, made orthogonal by Löwdin's method, and our own script averages over energy, so counts and shares are approximate.", "A shell's centre is the mean energy of the middle 80% of its filled states, over all its element's atoms, and its marks are the means around their 10% and 90% points. Its count includes its share of the bonds, so a formally empty shell has one too.", "Energies are from the Fermi level, and states are counted down to −12 eV, or −17 for As 4s and As 4p. A shell may have gaps between its marks, so its centre is a mean and needn't be a level. Weight in a distant band can pull a mark far out, and the centre too.", "Densities of states are of both spins, and are converged to about 5%, except beside narrow peaks and in dips. Those at the Fermi level are averaged over about 0.1 eV, so beside a steep edge they take in its tail.", "The rest of the states lies in shells that aren't named, such as most elements' outer s, or in no orbital, as between the atoms. Most metals' empty p shells aren't projected on, so their neighbours' counts and shares take in part of that weight."], "values": {"filled_shells": {"Ni 3d": {"electrons_per_atom": 8.8, "centre_eV": -2.5, "lower_mark_eV": -4.4, "upper_mark_eV": -1.2}, "Ag 4d": {"electrons_per_atom": 9.8, "centre_eV": -4.91, "lower_mark_eV": -5.9, "upper_mark_eV": -3.3}, "As 4s": {"electrons_per_atom": 1.8, "centre_eV": -11.29, "lower_mark_eV": -13.3, "upper_mark_eV": -5.1}, "As 4p": {"electrons_per_atom": 3.6, "centre_eV": -3.92, "lower_mark_eV": -6.8, "upper_mark_eV": -0.9}}, "states_at_the_fermi_level_per_eV_per_atom": 0.33, "mean_states_per_eV_per_atom_in_ranges_from_the_fermi_level": {"−1.5 to 0 eV": 0.54, "−0.3 to 0 eV": 0.34, "0 to 0.3 eV": 0.32, "0 to 1.5 eV": 0.39}, "shares_at_the_fermi_level_percent": {"As 4p": 52, "Ni 3d": 26, "As 4s": 7, "Ag 4d": 5, "the rest": 10}, "states_at_the_fermi_level_per_eV_per_atom_of_its_element": {"Ni 3d": 0.34, "Ag 4d": 0.067, "As 4s": 0.045, "As 4p": 0.34}}, "structure": {"cell": {"a": 3.798, "c": 5.485}, "sites": [["Ni", "1a", 0, 0, 0], ["Ag", "1b", 0, 0, 0.5], ["As", "2d", "1/3", "2/3", 0.1829]], "relaxed_in": "r²SCAN", "starting_structure": "a guess, made by putting other elements into a structure that a learned potential had relaxed, and scaling its cell"}, "ground_state": {"method": "r²SCAN", "program": "our DFT code", "energy_above_hull_meV_per_atom": 112, "magnetic_order": "none"}, "notes_on_the_results": {"notes": ["Within 1.5 eV of the Fermi level the density of states, per eV and atom and averaged over about 0.1 eV, is highest (0.82) at −1.10 eV. Within 1.5 eV of the Fermi level it is lowest (0.27) at +0.55 eV."]}, "run_times": {"this_property": ["Our DFT code, r²SCAN single point with density of states (4 atoms, 847 k-points, 4,800-point k-mesh for the density of states): 22 s on 4 vCPUs (AMD EPYC)."]}}